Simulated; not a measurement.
{"formula": "Ni3AgSi6", "space_group": "R-3m", "property": "plasma frequency and Fermi velocity", "method": {"name": "r²SCAN", "program": "The DFT code and BoltzTraP2 26.3.1", "known_error": "In our tests on 28 metals, its plasma frequencies missed the measured ones by 13% in the median and were mostly too high, most of all in the magnets Fe and FeSn, at 1.7 and 2.6 times the measured."}, "notes": ["BoltzTraP2 interpolated the bands from 420 irreducible k-points. The sums over the Fermi surface are at 300 K, without spin–orbit coupling. The plasma frequency is Drude's, unscreened. All electrons are taken to have one mean free path λ, which isn't calculated. Correlations that make electrons heavier are left out."], "structure": {"cell": {"a": 3.758, "c": 33.864}, "sites": [["Ni", "3a", 0, 0, 0], ["Ni", "6c", 0, 0, 0.4238], ["Ag", "3b", 0, 0, 0.5], ["Si", "6c", 0, 0, 0.0695], ["Si", "6c", 0, 0, 0.2173], ["Si", "6c", 0, 0, 0.3569]], "relaxed_in": "r²SCAN", "starting_structure": "a guess, made by putting other elements into another crystal's structure, and relaxing or resizing it with learned potentials"}, "values": {"plasma_frequency_eV": 5.1, "rms_fermi_velocity_1e5_m_per_s": 9.32, "resistivity_times_mean_free_path_1e-16_ohm_m2": 17.9, "lowest_plasma_frequency_eV": 2.56, "highest_plasma_frequency_eV": 5.97, "resistivity_times_mean_free_path_along_best_axis_1e-16_ohm_m2": 13.1, "resistivity_times_mean_free_path_along_worst_axis_1e-16_ohm_m2": 65.1}, "ground_state": {"method": "r²SCAN", "program": "dft", "energy_above_hull_meV_per_atom": 29, "magnetic_order": "none"}, "notes_on_the_results": {"notes": ["The plasma frequency is 5.97 eV in the ab plane and 2.56 along c, with a root mean square of 5.10. On their own k-mesh, these sums have 0.16 states per eV and atom at the Fermi level.", "The resistivity times λ is 13.1 × 10⁻¹⁶ Ω m² in the ab plane and 65.1 along c, with a harmonic mean of 17.9."]}, "run_times": {"this_property": ["r²SCAN single point with band energies (10 atoms, 432 k-points, bands at 72 k-points): 17 s on 4 vCPUs (AMD EPYC).", "r²SCAN single point with band energies, 4 runs (10 atoms, 432 k-points): from 8 s (bands at 160 k-points) to 10 s (bands at 320 k-points) on 16 vCPUs (AMD EPYC), summing to 38 s.", "BoltzTraP2, band interpolation and Boltzmann transport, 3 runs (10 atoms, 6 bands): from 8 s (72 irreducible k-points) to 9 s (420 irreducible k-points) on 4 vCPUs (Intel Xeon), summing to 25 s.", "Together these used 13 vCPU-minutes."]}}